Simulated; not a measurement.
{"material": "R-3c LaAlO₃(10-14) on Pnma Sb₂S₃(100)", "family": "junctions of semiconductors and insulators", "design": {"substrate": "Sb2S3", "film": "LaAlO3", "fit": 1}, "method": "One abrupt interface between two stoichiometric slabs in vacuum, at 0 K, with the film strained to the substrate. Indices are on the axes of each space group's standard setting. Each crystal was relaxed beforehand in r²SCAN+rVV10 in VASP. The learned potential PET-MAD ranked its faces and endings, and with D3 chose the arrangement, and but for magnetic metals and some other magnets set the film's thinning and inner displacements and each slab's far face, which DFT holds as they are. r²SCAN+rVV10 in our DFT code (PAW, 480 eV, dipole correction) relaxed up to 6 Å on each side of the interface, and the same atoms of each slab alone, for up to three pairs of endings. The values are those of the pair with the highest work of separation less the cost of its two cuts, which is the potential's less what the bare slabs gain in DFT. Band edges are those of the unstrained bulk crystals in HSE06, plus any spin–orbit shift from r²SCAN in VASP, lined up by the atoms' potentials in each slab's middle, and followed to the interface along any field there.", "check_against_measurements": {"summary": "The valence offsets were compared with published measurements on 103 pairs, whatever face was measured, and the conduction offsets on 40, many of them derived from measured gaps. They were 0.91 and 0.93 eV off (root mean square). Half of the valence offsets were within 0.38 eV, but 19 missed by over 1 eV, and the worst by 3.9 eV. Sorted afterwards, those with a face that is said to be made neutral by a partly filled plane, or with a warning of a field, did no better than predicting no change, and those with a gap of over 6 eV were about 1.2 eV off. The work and the dipole are unchecked. About a fifth of the library was added after this comparison: most of its magnets, ordered alloys and semimetals, every crystal of over 24 atoms, and those with Pr, Nd or a noble gas.", "properties": {"valence offset": {"bar": "missed, with a mean error in a change of 0.92 eV, against a bar of 0.35 and 1.76 for predicting no change", "least_change_taken_as_resolved": "0.95 eV"}, "conduction offset": {"bar": "missed, with a mean error in a change of 0.70 eV, against a bar of 0.35 and 1.42 for predicting no change", "least_change_taken_as_resolved": "0.95 eV"}}}, "warnings": ["Nothing tests how far the two crystals would react in time, or whether this interface could be grown. Other faces, endings or oxygen contents can give very different values."], "caution": "Some of these results are doubtful; see the notes after them.", "substrate": {"formula": "Sb2S3", "space_group": "Pnma", "lattice_lengths_A": [11.443, 3.839, 11.22], "face": "(100)", "cells_in_the_ending": 1, "outer_planes_before_relaxing": "S, SbS at 0.8 Å, SbS at 1.9 Å, SbS at 2.8 Å", "on_the_relaxed_bare_face": "each element's outermost atom lies at a depth of 0.0 Å for S and 0.7 Å for Sb", "hse06_gap_eV": 1.78, "r2scan_rvv10_gap_without_spin_orbit_coupling_eV": 1.47, "spin_orbit_coupling_included": true, "bare_ionisation_energy_eV": 5.79, "bare_electron_affinity_eV": 4.0}, "film": {"formula": "LaAlO3", "space_group": "R-3c", "lattice_lengths_A": [5.35, 5.35, 13.066], "face": "(10-14)", "cells_in_the_ending": 1, "outer_planes_before_relaxing": "O₂, La₂Al₂O₂ at 1.4 Å, O₄ at 2.7 Å (the cut goes through a plane of O₄, and leaves it partly filled, with O₂)", "on_the_relaxed_bare_face": "each element's outermost atom lies at a depth of 0.0 Å for O, 0.9 Å for La and 1.1 Å for Al", "note": "The lattice lengths are the unstrained crystal's, and the bare levels the strained film's.", "hse06_gap_eV": 5.24, "r2scan_rvv10_gap_without_spin_orbit_coupling_eV": 4.34, "spin_orbit_coupling_included": true, "bare_ionisation_energy_eV": 7.37, "bare_electron_affinity_eV": 2.13}, "fit": "2 cells of LaAlO₃(10-14) on 2 of Sb₂S₃(100), with [20-2-1] along [010], in 86.1 Å² and 220 atoms; the film is strained by +4.9% and +1.6% in the plane and −1.1% along its normal", "values": {"valence_offset_eV": -1.95, "conduction_offset_eV": 1.51, "work_of_separation_J_per_m2": 0.7, "shortest_distance_across_A": 2.22, "interface_dipole_eV": -0.36, "alignment": "straddling (type I), with the lower conduction edge in Sb₂S₃ and the higher valence edge in Sb₂S₃"}, "standard_errors": {}, "definitions": {"valence_offset_eV": "The film's valence edge less the substrate's.", "conduction_offset_eV": "The film's conduction edge less the substrate's.", "work_of_separation_J_per_m2": "The energy to part the interface into two relaxed slabs, with the film still strained.", "shortest_distance_across_A": "The shortest distance between an atom of the substrate and one of the film.", "interface_dipole_eV": "How far joining raises the film's levels against the substrate's, from where a common vacuum level puts them."}, "search": ["the learned potential PET-MAD, with D3's dispersion, relaxed 32 placings of 3 pairs of endings, and has a work of separation of 0.79 J/m² for this one", "Sb₂S₃ ends, before relaxing and in one cell of its face, in S, SbS at 0.8 Å, SbS at 1.9 Å, SbS at 2.8 Å", "LaAlO₃ ends, before relaxing and in one cell of its face, in O₂, La₂Al₂O₂ at 1.4 Å, O₄ at 2.7 Å (the cut goes through a plane of O₄, and leaves it partly filled, with O₂)"], "other_endings": ["in the same DFT with LaAlO₃ ending in O₂, La₂Al₂O₂ at 1.3 Å, O₄ at 2.6 Å (the cut goes through a plane of O₄, and leaves it partly filled, with O₂), which ranks 0.09 J/m² behind: valence offset −1.72 eV, conduction offset +1.74 eV, dipole −0.07 eV and work of separation 0.43 J/m², with a bare ionisation energy of 7.43 eV for LaAlO₃ and O–Sb nearest across (its joined cell's furthest atom, of S, moved 1.14 Å)", "in the same DFT with LaAlO₃ ending in another arrangement of the same planes, which ranks 0.27 J/m² behind: valence offset −2.36 eV, conduction offset +1.10 eV, dipole −0.55 eV and work of separation 0.42 J/m², with a bare ionisation energy of 7.59 eV for LaAlO₃ and O–Sb nearest across (its joined cell's furthest atom, of O, moved 0.71 Å)"], "bonding": "shortest distance across 2.22 Å (O–Sb, the film's atom first); contacts within 1.17 times their covalent radii and 0.7 Å of both atoms' shortest: O–Sb 2.3 per nm² at 2.22–2.26 Å, La–S 7.0 per nm² at 3.08–3.32 Å", "structure": {"cell_A": [[7.678, 0.0, 0.0], [0.0, 11.22, 0.0], [0.0, 0.0, 56.0]], "symbols": "S Sb S S Sb Sb S S Sb S S Sb S S Sb Sb S S Sb S S Sb S S Sb Sb S S Sb S S Sb S S Sb Sb S S Sb S S Sb S S Sb Sb S S Sb S S Sb S S Sb Sb S S Sb S S Sb S S Sb Sb S S Sb S S Sb S S Sb Sb S S Sb S O O La La Al Al O O O O O O La La Al Al O O O O O O La La Al Al O O O O O O La La Al Al O O O O O O La La Al Al O O O O O O La La Al Al O O O O O O La La Al Al O O O O O O La La Al Al O O O O O O La La Al Al O O O O O O La La Al Al O O O O O O La La Al Al O O O O O O La La Al Al O O O O O O La La Al Al O O O O O O La La Al Al O O O O", "substrate_atoms": 80, "positions_from_the_learned_potential_A": [[0.95, 2.08, 7.45], [2.87, 0.43, 8.14], [2.87, 4.95, 8.19], [0.96, 9.77, 9.27], [0.95, 3.83, 9.38], [2.87, 7.6, 10.13], [2.87, 1.31, 10.41], [0.95, 6.25, 11.16], [0.95, 10.8, 11.5], [2.87, 9.02, 12.18], [0.96, 3.47, 13.18], [2.88, 5.22, 13.83], [2.88, 0.68, 14.1], [0.96, 6.98, 14.95], [0.96, 1.95, 15.2], [2.88, 9.27, 15.85], [2.88, 4.24, 16.1], [0.96, 10.54, 16.95], [0.96, 6.0, 17.22], [2.88, 7.75, 17.87], [0.96, 2.14, 18.9], [2.88, 0.39, 19.55], [2.88, 4.93, 19.83], [0.96, 9.85, 20.67], [0.96, 3.66, 20.92], [2.88, 7.56, 21.58], [2.88, 1.37, 21.82], [0.96, 6.29, 22.67], [0.96, 10.83, 22.94], [2.88, 9.08, 23.59], [0.94, 3.52, 24.64], [2.84, 5.36, 25.32], [2.8, 0.64, 25.62], [0.95, 6.94, 26.46], [0.94, 2.08, 26.61], [2.72, 9.59, 27.21], [2.86, 4.24, 27.57], [0.79, 10.65, 28.4], [1.38, 5.87, 28.86], [2.69, 7.9, 29.43], [4.79, 2.08, 7.45], [6.71, 0.43, 8.14], [6.71, 4.95, 8.19], [4.79, 9.77, 9.27], [4.79, 3.83, 9.38], [6.71, 7.6, 10.13], [6.71, 1.31, 10.41], [4.79, 6.25, 11.16], [4.79, 10.8, 11.5], [6.71, 9.02, 12.18], [4.8, 3.47, 13.18], [6.72, 5.22, 13.83], [6.72, 0.68, 14.1], [4.8, 6.98, 14.95], [4.8, 1.95, 15.2], [6.72, 9.27, 15.85], [6.72, 4.24, 16.1], [4.8, 10.54, 16.95], [4.8, 6.0, 17.22], [6.72, 7.75, 17.87], [4.8, 2.14, 18.9], [6.72, 0.39, 19.55], [6.72, 4.93, 19.83], [4.8, 9.85, 20.67], [4.8, 3.66, 20.92], [6.72, 7.56, 21.58], [6.72, 1.37, 21.82], [4.8, 6.29, 22.67], [4.8, 10.83, 22.94], [6.72, 9.08, 23.59], [4.74, 3.52, 24.64], [6.68, 5.46, 25.38], [6.66, 0.68, 25.6], [4.81, 6.98, 26.45], [4.81, 2.09, 26.61], [6.56, 9.48, 27.23], [6.65, 4.23, 27.59], [4.65, 10.6, 28.42], [5.2, 5.91, 28.89], [6.63, 7.89, 29.38], [6.42, 10.65, 48.55], [2.68, 10.68, 48.48], [0.71, 9.74, 47.62], [4.55, 9.62, 47.55], [6.43, 0.93, 47.45], [2.67, 0.96, 47.42], [0.69, 1.0, 47.46], [4.56, 1.35, 47.57], [2.53, 2.65, 46.48], [6.3, 11.02, 46.05], [6.57, 2.57, 46.35], [2.78, 11.11, 45.95], [4.57, 1.19, 44.85], [0.68, 1.18, 44.92], [2.63, 9.55, 44.89], [6.46, 9.57, 44.89], [4.55, 3.71, 44.88], [0.71, 9.72, 44.91], [6.34, 10.96, 43.55], [2.5, 2.4, 43.71], [2.76, 10.78, 43.4], [6.6, 2.55, 43.56], [0.71, 9.56, 42.24], [4.55, 9.53, 42.25], [6.47, 1.14, 42.25], [2.63, 1.14, 42.25], [0.72, 0.94, 42.25], [4.55, 1.33, 42.23], [2.5, 2.65, 41.02], [6.36, 10.85, 41.02], [6.62, 2.43, 40.83], [2.76, 11.05, 40.83], [4.56, 1.15, 39.6], [0.72, 1.12, 39.61], [2.64, 9.55, 39.61], [6.48, 9.55, 39.61], [4.56, 3.74, 39.61], [0.72, 9.75, 39.59], [6.35, 11.06, 38.38], [2.53, 2.44, 38.38], [2.79, 10.85, 38.19], [6.61, 2.64, 38.19], [0.73, 9.56, 36.96], [4.57, 9.53, 36.97], [6.49, 1.14, 36.97], [2.65, 1.14, 36.97], [0.73, 0.94, 36.97], [4.56, 1.33, 36.95], [2.51, 2.56, 35.65], [6.38, 10.8, 35.81], [6.63, 2.41, 35.51], [2.77, 10.96, 35.67], [4.55, 1.12, 34.4], [0.76, 1.06, 34.34], [2.65, 3.98, 34.35], [6.49, 3.95, 34.36], [4.57, 3.72, 34.33], [0.73, 9.7, 34.35], [6.38, 11.17, 33.3], [2.55, 2.65, 32.82], [2.78, 11.08, 33.2], [6.57, 2.72, 32.73], [0.72, 4.06, 31.79], [4.55, 3.96, 31.81], [6.48, 1.02, 31.84], [2.69, 1.0, 31.81], [0.74, 1.11, 31.76], [4.57, 1.43, 31.7], [6.46, 10.81, 30.74], [2.73, 10.82, 30.67], [6.42, 5.04, 48.55], [2.68, 5.07, 48.48], [0.71, 4.13, 47.62], [4.55, 4.01, 47.55], [6.43, 6.54, 47.45], [2.67, 6.57, 47.42], [0.69, 6.61, 47.46], [4.56, 6.96, 47.57], [2.53, 8.26, 46.48], [6.3, 5.41, 46.05], [6.57, 8.18, 46.35], [2.78, 5.5, 45.95], [4.57, 6.8, 44.85], [0.68, 6.79, 44.92], [2.63, 3.94, 44.89], [6.46, 3.96, 44.89], [4.55, 9.32, 44.88], [0.71, 4.11, 44.91], [6.34, 5.35, 43.55], [2.5, 8.01, 43.71], [2.76, 5.17, 43.4], [6.6, 8.16, 43.56], [0.71, 3.95, 42.24], [4.55, 3.92, 42.25], [6.47, 6.75, 42.25], [2.63, 6.75, 42.25], [0.72, 6.55, 42.25], [4.55, 6.94, 42.23], [2.5, 8.26, 41.02], [6.36, 5.24, 41.02], [6.62, 8.04, 40.83], [2.76, 5.44, 40.83], [4.56, 6.76, 39.6], [0.72, 6.73, 39.61], [2.64, 3.94, 39.61], [6.48, 3.94, 39.61], [4.56, 9.35, 39.61], [0.72, 4.14, 39.59], [6.35, 5.45, 38.38], [2.53, 8.05, 38.38], [2.79, 5.24, 38.19], [6.61, 8.25, 38.19], [0.73, 3.95, 36.96], [4.57, 3.92, 36.97], [6.49, 6.75, 36.97], [2.65, 6.75, 36.97], [0.73, 6.55, 36.97], [4.56, 6.94, 36.95], [2.53, 8.15, 35.64], [6.37, 5.18, 35.8], [6.61, 8.0, 35.5], [2.78, 5.36, 35.64], [4.55, 6.85, 34.33], [0.76, 6.85, 34.29], [2.66, 9.57, 34.28], [6.49, 9.55, 34.28], [4.57, 9.37, 34.34], [0.73, 4.12, 34.3], [6.36, 5.45, 33.19], [2.55, 8.19, 32.87], [2.8, 5.37, 33.09], [6.6, 8.28, 32.78], [0.77, 9.73, 31.32], [4.6, 9.6, 31.36], [6.48, 6.66, 31.78], [2.69, 6.64, 31.74], [0.72, 6.54, 31.81], [4.58, 6.87, 31.74], [6.36, 5.14, 30.61], [2.63, 5.11, 30.56]], "relaxed_positions_A": [[0.95, 2.08, 7.45], [2.87, 0.43, 8.14], [2.87, 4.95, 8.19], [0.96, 9.77, 9.27], [0.95, 3.83, 9.38], [2.87, 7.6, 10.13], [2.87, 1.31, 10.41], [0.95, 6.25, 11.16], [0.95, 10.8, 11.5], [2.87, 9.02, 12.18], [0.96, 3.47, 13.18], [2.88, 5.22, 13.83], [2.88, 0.68, 14.1], [0.96, 6.98, 14.95], [0.96, 1.95, 15.2], [2.88, 9.27, 15.85], [2.88, 4.24, 16.1], [0.96, 10.54, 16.95], [0.96, 6.0, 17.22], [2.88, 7.75, 17.87], [0.96, 2.14, 18.9], [2.88, 0.39, 19.55], [2.88, 4.93, 19.83], [0.96, 9.85, 20.67], [0.96, 3.66, 20.92], [2.88, 7.56, 21.58], [2.88, 1.37, 21.82], [0.96, 6.29, 22.67], [0.96, 10.83, 22.94], [2.88, 9.08, 23.59], [0.94, 3.56, 24.6], [2.84, 5.36, 25.29], [2.82, 0.64, 25.58], [0.95, 6.97, 26.46], [0.94, 2.08, 26.54], [2.72, 9.57, 27.25], [2.88, 4.27, 27.55], [0.79, 10.69, 28.4], [1.4, 5.88, 28.86], [2.72, 7.91, 29.42], [4.79, 2.08, 7.45], [6.71, 0.43, 8.14], [6.71, 4.95, 8.19], [4.79, 9.77, 9.27], [4.79, 3.83, 9.38], [6.71, 7.6, 10.13], [6.71, 1.31, 10.41], [4.79, 6.25, 11.16], [4.79, 10.8, 11.5], [6.71, 9.02, 12.18], [4.8, 3.47, 13.18], [6.72, 5.22, 13.83], [6.72, 0.68, 14.1], [4.8, 6.98, 14.95], [4.8, 1.95, 15.2], [6.72, 9.27, 15.85], [6.72, 4.24, 16.1], [4.8, 10.54, 16.95], [4.8, 6.0, 17.22], [6.72, 7.75, 17.87], [4.8, 2.14, 18.9], [6.72, 0.39, 19.55], [6.72, 4.93, 19.83], [4.8, 9.85, 20.67], [4.8, 3.66, 20.92], [6.72, 7.56, 21.58], [6.72, 1.37, 21.82], [4.8, 6.29, 22.67], [4.8, 10.83, 22.94], [6.72, 9.08, 23.59], [4.73, 3.54, 24.61], [6.69, 5.53, 25.39], [6.67, 0.69, 25.54], [4.82, 7.02, 26.45], [4.81, 2.08, 26.55], [6.56, 9.46, 27.27], [6.67, 4.25, 27.56], [4.66, 10.64, 28.42], [5.21, 5.91, 28.89], [6.65, 7.9, 29.39], [6.42, 10.66, 48.6], [2.67, 10.69, 48.53], [0.7, 9.74, 47.66], [4.55, 9.63, 47.6], [6.42, 0.94, 47.5], [2.67, 0.97, 47.46], [0.69, 1.01, 47.51], [4.56, 1.35, 47.62], [2.52, 2.65, 46.52], [6.3, 11.02, 46.09], [6.57, 2.58, 46.4], [2.78, 11.12, 46.0], [4.57, 1.2, 44.89], [0.68, 1.19, 44.96], [2.63, 9.56, 44.93], [6.46, 9.57, 44.93], [4.54, 3.72, 44.93], [0.71, 9.72, 44.96], [6.34, 10.97, 43.6], [2.5, 2.4, 43.75], [2.76, 10.79, 43.45], [6.6, 2.56, 43.61], [0.71, 9.57, 42.29], [4.55, 9.54, 42.29], [6.47, 1.14, 42.29], [2.63, 1.14, 42.29], [0.72, 0.95, 42.3], [4.55, 1.34, 42.28], [2.5, 2.65, 41.07], [6.36, 10.86, 41.07], [6.62, 2.44, 40.88], [2.76, 11.06, 40.87], [4.56, 1.16, 39.65], [0.72, 1.13, 39.65], [2.64, 9.56, 39.65], [6.48, 9.56, 39.65], [4.56, 3.75, 39.66], [0.72, 9.75, 39.64], [6.35, 11.07, 38.43], [2.52, 2.44, 38.43], [2.78, 10.85, 38.24], [6.6, 2.65, 38.23], [0.73, 9.57, 37.01], [4.56, 9.54, 37.01], [6.49, 1.14, 37.01], [2.65, 1.14, 37.01], [0.73, 0.95, 37.02], [4.56, 1.34, 37.0], [2.5, 2.57, 35.68], [6.36, 10.8, 35.84], [6.64, 2.41, 35.55], [2.78, 10.97, 35.71], [4.56, 1.11, 34.44], [0.76, 1.07, 34.37], [2.65, 3.98, 34.4], [6.49, 3.95, 34.4], [4.57, 3.7, 34.37], [0.73, 9.71, 34.38], [6.38, 11.17, 33.33], [2.54, 2.65, 32.85], [2.78, 11.08, 33.23], [6.59, 2.71, 32.78], [0.72, 4.05, 31.82], [4.54, 3.95, 31.86], [6.47, 1.01, 31.87], [2.69, 0.99, 31.84], [0.74, 1.09, 31.78], [4.57, 1.44, 31.74], [6.45, 10.8, 30.79], [2.74, 10.82, 30.71], [6.42, 5.05, 48.6], [2.67, 5.08, 48.53], [0.7, 4.13, 47.66], [4.55, 4.02, 47.6], [6.42, 6.55, 47.5], [2.67, 6.58, 47.46], [0.69, 6.62, 47.51], [4.56, 6.96, 47.62], [2.52, 8.26, 46.52], [6.3, 5.41, 46.09], [6.57, 8.19, 46.4], [2.78, 5.51, 46.0], [4.57, 6.81, 44.89], [0.68, 6.8, 44.96], [2.63, 3.95, 44.93], [6.46, 3.96, 44.93], [4.54, 9.33, 44.93], [0.71, 4.11, 44.96], [6.34, 5.36, 43.6], [2.5, 8.01, 43.75], [2.76, 5.18, 43.45], [6.6, 8.17, 43.61], [0.71, 3.96, 42.29], [4.55, 3.93, 42.29], [6.47, 6.75, 42.29], [2.63, 6.75, 42.29], [0.72, 6.56, 42.3], [4.55, 6.95, 42.28], [2.5, 8.26, 41.07], [6.36, 5.25, 41.07], [6.62, 8.05, 40.88], [2.76, 5.45, 40.87], [4.56, 6.77, 39.65], [0.72, 6.74, 39.65], [2.64, 3.95, 39.65], [6.48, 3.95, 39.65], [4.56, 9.36, 39.66], [0.72, 4.14, 39.64], [6.35, 5.46, 38.43], [2.52, 8.05, 38.43], [2.78, 5.24, 38.24], [6.6, 8.26, 38.23], [0.73, 3.96, 37.01], [4.56, 3.93, 37.01], [6.49, 6.75, 37.01], [2.65, 6.75, 37.01], [0.73, 6.56, 37.02], [4.56, 6.95, 37.0], [2.53, 8.16, 35.67], [6.36, 5.19, 35.83], [6.61, 8.01, 35.54], [2.79, 5.37, 35.68], [4.56, 6.85, 34.38], [0.76, 6.87, 34.33], [2.66, 9.57, 34.31], [6.49, 9.55, 34.31], [4.58, 9.36, 34.35], [0.73, 4.13, 34.33], [6.35, 5.44, 33.23], [2.53, 8.19, 32.89], [2.81, 5.37, 33.13], [6.62, 8.28, 32.81], [0.77, 9.73, 31.32], [4.6, 9.57, 31.4], [6.47, 6.64, 31.83], [2.69, 6.62, 31.78], [0.72, 6.53, 31.83], [4.58, 6.89, 31.77], [6.35, 5.14, 30.63], [2.64, 5.12, 30.58]], "largest_force_eV_per_A": 0.035}, "notes_on_the_results": {"warnings": ["In the slab of LaAlO₃, the elements' potentials have shifted from the bulk's by amounts that differ by 0.28 eV, and their mean places its edges.", "LaAlO₃'s bare levels, and so the dipole, are those of its partly filled plane, and may be far from a real surface's. So may the line-up, where the crystals hardly bond."]}, "run_times": ["structure search with the learned potential PET-MAD and D3 (220 atoms): 855 s on 16 vCPUs (AMD EPYC).", "r²SCAN+rVV10 potentials and edges of a bulk crystal in our DFT code, 2 runs (10 to 20 atoms): 6 to 9 s each on 16 vCPUs (AMD EPYC, Intel Xeon).", "HSE06 band edges of a bulk crystal in our DFT code, 2 runs (10 to 20 atoms): 6 to 18 s each on 16 vCPUs (AMD EPYC).", "r²SCAN+rVV10 relaxation of a slab in our DFT code, 7 runs (80 to 220 atoms): 66 to 829 s each on 16 vCPUs (AMD EPYC, Intel Xeon).", "r²SCAN+rVV10 single point of a slab in our DFT code, 7 runs (80 to 220 atoms): 58 to 432 s each on 16 vCPUs (AMD EPYC)."]}